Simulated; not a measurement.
{"series": "Selective deposition: each precursor on a layer of butanal on bare Ru(0001)", "what_changes": "the precursor", "about": "These values are gathered from the members' own records, and the series may have further members that aren't given here. A pair of members is compared in the methods that have both. The methods disagree on it if two put it in opposite orders, each by more than any stated margin, and it's otherwise too close to tell if one is within that margin. Signs are counted likewise. A percentage is null where the mean size is within the margin. Agreement between methods doesn't show that they're right.", "quantities": [{"quantity": "the whole precursor's adsorption energy on the full layer, in eV", "methods_and_checks": ["Plane-wave PAW DFT on slabs in the DFT code. Learned potentials proposed the structures, r²SCAN+rVV10 converged them, and any other method is a single point on those. Energies have no zero-point terms. Each member has the fastest of its searched reactions, by transition-state theory at 250 °C and 10 Pa, so the sort can change along the series. A product can fall back until its by-product leaves, or until a further step uses it up, which is assumed to take a second. An H atom that splits off an arriving molecule on a metal is assumed not to return. The layer is one packing in a small periodic cell, on an ideal slab, and a missing molecule repeats in every cell. A real layer has a range of gaps, and boundaries and dirt, and can spread aside to make room. A co-reactant can also change it, as by hydrolysing a silane's remaining ligands. So these numbers don't say whether a real film grows. No barrier in a layer has been checked against a measurement. Forty cases on layers were searched again, from another seed and with twice the effort. In r²SCAN+rVV10, 76 bound states moved by 0.06 eV on average (5% of the binding), and three were lower by 0.2 to 0.9 eV. 126 reactions' tops moved by 0.15 eV (13% of their mean distance from the gas's level): 12 were lower by 0.2 to 1.3 eV, and 14 higher by 0.2 to 1.0. So the fastest rate at 250 °C moved over a hundredfold on 17 of 75 faces. Both searches share their potentials and their rules for sites, and can miss the same path. These are calculated steps on ideal slabs, and no forecast of whether or where a film grows, even where the methods agree. A rule that we built on such steps called 22 of 50 published cases of selective deposition rightly (44%), where always saying “no selectivity” gets 25."], "members": [{"member": "Hf(MeCp)₂Me(OMe) [methoxo(methyl)bis(methylcyclopentadienyl)hafnium]", "r²SCAN+rVV10": -0.84, "rev-vdW-DF2": -0.71, "optB88-vdW": -1.02}, {"member": "Hf(NEtMe)₄ [tetrakis(ethylmethylamido)hafnium]", "r²SCAN+rVV10": -0.84, "rev-vdW-DF2": -0.68, "optB88-vdW": -1.04}, {"member": "Hf(NMe₂)₄ [tetrakis(dimethylamido)hafnium]", "r²SCAN+rVV10": -0.76, "rev-vdW-DF2": -0.64, "optB88-vdW": -0.94}, {"member": "Hf(OtBu)₄ [tetrakis(tert-butoxo)hafnium]", "r²SCAN+rVV10": -1.11, "rev-vdW-DF2": -0.91, "optB88-vdW": -1.38}, {"member": "HfCl₄ [hafnium tetrachloride]", "note": "It binds more strongly beyond a barrier to its entry.", "r²SCAN+rVV10": -0.48, "rev-vdW-DF2": -0.42, "optB88-vdW": -0.6}, {"member": "HfCp(NMe₂)₃ [(cyclopentadienyl)tris(dimethylamido)hafnium]", "r²SCAN+rVV10": -0.77, "rev-vdW-DF2": -0.59, "optB88-vdW": -0.96}, {"member": "HfCp₂Me₂ [bis(cyclopentadienyl)dimethylhafnium]", "r²SCAN+rVV10": -0.72, "rev-vdW-DF2": -0.61, "optB88-vdW": -0.86}, {"member": "HfI₄ [hafnium tetraiodide]", "note": "It binds more strongly beyond a barrier to its entry.", "r²SCAN+rVV10": -0.63, "rev-vdW-DF2": -0.54, "optB88-vdW": -0.75}, {"member": "MoCl₅ [molybdenum pentachloride]", "note": "It binds more strongly beyond a barrier to its entry. It's held by a transfer of charge, with no bond, and so this depends on its coverage.", "r²SCAN+rVV10": -1.47, "rev-vdW-DF2": -1.14, "optB88-vdW": -1.36}, {"member": "MoO₂Cl₂ [dichlorodioxomolybdenum]", "r²SCAN+rVV10": -1.4, "rev-vdW-DF2": -1.09, "optB88-vdW": -1.36}, {"member": "Ru(EtCp)(dmpd) [(2,4-dimethylpentadienyl)(ethylcyclopentadienyl)ruthenium]", "r²SCAN+rVV10": -0.73, "rev-vdW-DF2": -0.6, "optB88-vdW": -0.86}, {"member": "Ru(EtCp)₂ [bis(ethylcyclopentadienyl)ruthenium]", "r²SCAN+rVV10": -0.82, "rev-vdW-DF2": -0.7, "optB88-vdW": -0.97}, {"member": "Ru(PhEt)(Et-chd) [(1-ethyl-1,4-cyclohexadiene)(ethylbenzene)ruthenium]", "r²SCAN+rVV10": -0.91, "rev-vdW-DF2": -0.78, "optB88-vdW": -1.09}, {"member": "Ru(chd)(CO)₃ [tricarbonyl(1,3-cyclohexadiene)ruthenium]", "r²SCAN+rVV10": -0.76, "rev-vdW-DF2": -0.63, "optB88-vdW": -0.87}, {"member": "Ru(dmbd)(CO)₃ [tricarbonyl(2,3-dimethylbutadiene)ruthenium]", "r²SCAN+rVV10": -0.61, "rev-vdW-DF2": -0.5, "optB88-vdW": -0.75}, {"member": "Ru(tmm)(CO)₃ [tricarbonyl(trimethylenemethane)ruthenium]", "r²SCAN+rVV10": -0.61, "rev-vdW-DF2": -0.52, "optB88-vdW": -0.73}, {"member": "RuCp₂ [bis(cyclopentadienyl)ruthenium]", "r²SCAN+rVV10": -0.72, "rev-vdW-DF2": -0.61, "optB88-vdW": -0.83}, {"member": "RuO₄ [ruthenium tetroxide]", "note": "It binds more strongly beyond a barrier to its entry. It's held by a transfer of charge, with no bond, and so this depends on its coverage.", "r²SCAN+rVV10": -1.1, "rev-vdW-DF2": -0.91, "optB88-vdW": -1.09}], "agreement": {"margin": 0.1, "all methods": {"on_each_member's_sign": {"agree": 18, "disagree": 0}, "on_each_pair's_order": {"agree": 90, "disagree": 0, "too_close_to_tell": 63}}, "rev-vdW-DF2 against r²SCAN+rVV10": {"on_each_member's_sign": {"agree": 18, "disagree": 0}, "on_each_pair's_order": {"agree": 96, "disagree": 0, "too_close_to_tell": 57}, "mean_difference": 0.15, "mean_absolute_difference_as_percent_of_the_mean_size": 17.7, "mean_absolute_difference_in_changes_between_members_as_percent_of_their_mean_size": 25.8}, "optB88-vdW against r²SCAN+rVV10": {"on_each_member's_sign": {"agree": 18, "disagree": 0}, "on_each_pair's_order": {"agree": 105, "disagree": 0, "too_close_to_tell": 48}, "mean_difference": -0.121, "mean_absolute_difference_as_percent_of_the_mean_size": 16.4, "mean_absolute_difference_in_changes_between_members_as_percent_of_their_mean_size": 33.7}}}, {"quantity": "the energy of the fastest reaction's top on the full layer, from the reactants, in eV", "methods_and_checks": ["Plane-wave PAW DFT on slabs in the DFT code. Learned potentials proposed the structures, r²SCAN+rVV10 converged them, and any other method is a single point on those. Energies have no zero-point terms. Each member has the fastest of its searched reactions, by transition-state theory at 250 °C and 10 Pa, so the sort can change along the series. A product can fall back until its by-product leaves, or until a further step uses it up, which is assumed to take a second. An H atom that splits off an arriving molecule on a metal is assumed not to return. The layer is one packing in a small periodic cell, on an ideal slab, and a missing molecule repeats in every cell. A real layer has a range of gaps, and boundaries and dirt, and can spread aside to make room. A co-reactant can also change it, as by hydrolysing a silane's remaining ligands. So these numbers don't say whether a real film grows. No barrier in a layer has been checked against a measurement. Forty cases on layers were searched again, from another seed and with twice the effort. In r²SCAN+rVV10, 76 bound states moved by 0.06 eV on average (5% of the binding), and three were lower by 0.2 to 0.9 eV. 126 reactions' tops moved by 0.15 eV (13% of their mean distance from the gas's level): 12 were lower by 0.2 to 1.3 eV, and 14 higher by 0.2 to 1.0. So the fastest rate at 250 °C moved over a hundredfold on 17 of 75 faces. Both searches share their potentials and their rules for sites, and can miss the same path. These are calculated steps on ideal slabs, and no forecast of whether or where a film grows, even where the methods agree. A rule that we built on such steps called 22 of 50 published cases of selective deposition rightly (44%), where always saying “no selectivity” gets 25."], "members": [{"member": "Hf(MeCp)₂Me(OMe) [methoxo(methyl)bis(methylcyclopentadienyl)hafnium]", "note": "Hf(MeCp)₂Me(OMe) → C₁₄H₁₉HfO* + H*, by C–H scission. Its product has a HfC₁₄H₁₉O with no bond to the face or the layer. Whether that would stay wasn't calculated. Somewhere on its path inhibitors have moved across the face, with no barrier calculated for that.", "r²SCAN+rVV10": 0.8, "rev-vdW-DF2": 1.05, "optB88-vdW": 0.78}, {"member": "Hf(NEtMe)₄ [tetrakis(ethylmethylamido)hafnium]", "note": "Hf(NEtMe)₄ → C₁₂H₃₁HfN₄* + H*, by C–H scission. Somewhere on its path inhibitors have moved across the face, with no barrier calculated for that.", "r²SCAN+rVV10": 0.44, "rev-vdW-DF2": 0.69, "optB88-vdW": 0.35}, {"member": "Hf(NMe₂)₄ [tetrakis(dimethylamido)hafnium]", "note": "Hf(NMe₂)₄ → C₈H₂₃HfN₄* + H*, by C–H scission. Its product has a HfC₈H₂₃N₄ with no bond to the face or the layer. Whether that would stay wasn't calculated.", "r²SCAN+rVV10": 0.54, "rev-vdW-DF2": 0.73, "optB88-vdW": 0.42}, {"member": "Hf(OtBu)₄ [tetrakis(tert-butoxo)hafnium]", "note": "Hf(OtBu)₄ → C₁₆H₃₅HfO₄* + H*, by C–H scission. Somewhere on its path inhibitors have moved across the face, with no barrier calculated for that.", "r²SCAN+rVV10": 0.8, "rev-vdW-DF2": 1.0, "optB88-vdW": 0.48}, {"member": "HfCl₄ [hafnium tetrachloride]", "note": "HfCl₄ → HfCl₄*, between the inhibitors. Its top is a constrained structure, and no saddle. Somewhere on its path inhibitors have moved across the face, with no barrier calculated for that.", "r²SCAN+rVV10": -0.3, "rev-vdW-DF2": -0.26, "optB88-vdW": -0.56}, {"member": "HfCp(NMe₂)₃ [(cyclopentadienyl)tris(dimethylamido)hafnium]", "note": "HfCp(NMe₂)₃ → C₁₁H₂₂HfN₃* + H*, by C–H scission. Its product has a HfC₁₁H₂₂N₃ with no bond to the face or the layer. Whether that would stay wasn't calculated.", "r²SCAN+rVV10": 0.41, "rev-vdW-DF2": 0.59, "optB88-vdW": 0.21}, {"member": "HfCp₂Me₂ [bis(cyclopentadienyl)dimethylhafnium]", "note": "[C₄H₇O]* + HfCp₂Me₂ → Me* + [C₄H₇O]Hf(C₅H₅)₂Me*, where the inhibitor's group is in square brackets.", "r²SCAN+rVV10": 0.17, "rev-vdW-DF2": 0.42, "optB88-vdW": 0.1}, {"member": "HfI₄ [hafnium tetraiodide]", "note": "[C₄H₇O]* + HfI₄ → I* + [C₄H₇O]HfI₃*, where the inhibitor's group is in square brackets. Its top is a constrained structure, and no saddle.", "r²SCAN+rVV10": -0.35, "rev-vdW-DF2": -0.15, "optB88-vdW": -0.41}, {"member": "MoCl₅ [molybdenum pentachloride]", "note": "[C₄H₇O]* + MoCl₅ → Cl* + [C₄H₇O]MoCl₄*, where the inhibitor's group is in square brackets. Its top is a constrained structure, and no saddle.", "r²SCAN+rVV10": -1.43, "rev-vdW-DF2": -0.96, "optB88-vdW": -1.18}, {"member": "MoO₂Cl₂ [dichlorodioxomolybdenum]", "note": "[C₄H₇O]* + MoO₂Cl₂ → Cl* + [C₄H₇O]MoO₂Cl*, where the inhibitor's group is in square brackets. Its top is a constrained structure, and no saddle.", "r²SCAN+rVV10": -1.8, "rev-vdW-DF2": -1.49, "optB88-vdW": -1.82}, {"member": "Ru(EtCp)(dmpd) [(2,4-dimethylpentadienyl)(ethylcyclopentadienyl)ruthenium]", "note": "Ru(EtCp)(dmpd) → C₁₄H₁₉Ru* + H*, by C–H scission.", "r²SCAN+rVV10": 0.65, "rev-vdW-DF2": 0.85, "optB88-vdW": 0.58}, {"member": "Ru(EtCp)₂ [bis(ethylcyclopentadienyl)ruthenium]", "note": "Ru(EtCp)₂ → C₁₄H₁₇Ru* + H*, by C–H scission. Somewhere on its path inhibitors have moved across the face, with no barrier calculated for that.", "r²SCAN+rVV10": 0.85, "rev-vdW-DF2": 1.01, "optB88-vdW": 0.74}, {"member": "Ru(PhEt)(Et-chd) [(1-ethyl-1,4-cyclohexadiene)(ethylbenzene)ruthenium]", "note": "[C₄H₇O]* + Ru(PhEt)(Et-chd) → [C₄H₇O]Ru(PhEt)* + Et-chd, where the inhibitor's group is in square brackets. Its top is a constrained structure, and no saddle.", "r²SCAN+rVV10": 1.32, "rev-vdW-DF2": 1.6, "optB88-vdW": 1.19}, {"member": "Ru(chd)(CO)₃ [tricarbonyl(1,3-cyclohexadiene)ruthenium]", "note": "Ru(chd)(CO)₃ → C₉H₇O₃Ru* + H*, by C–H scission. Its product has a RuC₉H₇O₃ with no bond to the face or the layer. Whether that would stay wasn't calculated. Somewhere on its path inhibitors have moved across the face, with no barrier calculated for that.", "r²SCAN+rVV10": 0.55, "rev-vdW-DF2": 0.69, "optB88-vdW": 0.36}, {"member": "Ru(dmbd)(CO)₃ [tricarbonyl(2,3-dimethylbutadiene)ruthenium]", "note": "Ru(dmbd)(CO)₃ → Ru(dmbd)(CO)₂* + CO*. Somewhere on its path inhibitors have moved across the face, with no barrier calculated for that.", "r²SCAN+rVV10": 0.65, "rev-vdW-DF2": 0.87, "optB88-vdW": 0.51}, {"member": "Ru(tmm)(CO)₃ [tricarbonyl(trimethylenemethane)ruthenium]", "note": "Ru(tmm)(CO)₃ → C₇H₅O₃Ru* + H*, by C–H scission. Somewhere on its path inhibitors have moved across the face, with no barrier calculated for that.", "r²SCAN+rVV10": 0.52, "rev-vdW-DF2": 0.67, "optB88-vdW": 0.39}, {"member": "RuCp₂ [bis(cyclopentadienyl)ruthenium]", "note": "RuCp₂ → C₁₀H₉Ru* + H*, by C–H scission. Somewhere on its path inhibitors have moved across the face, with no barrier calculated for that.", "r²SCAN+rVV10": 1.15, "rev-vdW-DF2": 1.33, "optB88-vdW": 1.07}, {"member": "RuO₄ [ruthenium tetroxide]", "note": "RuO₄ → RuO₄*, between the inhibitors. Its top is a constrained structure, and no saddle. Somewhere on its path inhibitors have moved across the face, with no barrier calculated for that.", "r²SCAN+rVV10": -0.6, "rev-vdW-DF2": -0.26, "optB88-vdW": -0.47}], "agreement": {"margin": 0.1, "all methods": {"on_each_member's_sign": {"agree": 17, "disagree": 0, "too_close_to_tell": 1}, "on_each_pair's_order": {"agree": 130, "disagree": 0, "too_close_to_tell": 23}}, "rev-vdW-DF2 against r²SCAN+rVV10": {"on_each_member's_sign": {"agree": 18, "disagree": 0}, "on_each_pair's_order": {"agree": 136, "disagree": 0, "too_close_to_tell": 17}, "mean_difference": 0.223, "mean_absolute_difference_as_percent_of_the_mean_size": 30.1, "mean_absolute_difference_in_changes_between_members_as_percent_of_their_mean_size": 11.0}, "optB88-vdW against r²SCAN+rVV10": {"on_each_member's_sign": {"agree": 17, "disagree": 0, "too_close_to_tell": 1}, "on_each_pair's_order": {"agree": 132, "disagree": 0, "too_close_to_tell": 21}, "mean_difference": -0.0906, "mean_absolute_difference_as_percent_of_the_mean_size": 17.9, "mean_absolute_difference_in_changes_between_members_as_percent_of_their_mean_size": 15.5}}}, {"quantity": "the whole precursor's adsorption energy on the layer with one molecule missing, in eV", "methods_and_checks": ["Plane-wave PAW DFT on slabs in the DFT code. Learned potentials proposed the structures, r²SCAN+rVV10 converged them, and any other method is a single point on those. Energies have no zero-point terms. Each member has the fastest of its searched reactions, by transition-state theory at 250 °C and 10 Pa, so the sort can change along the series. A product can fall back until its by-product leaves, or until a further step uses it up, which is assumed to take a second. An H atom that splits off an arriving molecule on a metal is assumed not to return. The layer is one packing in a small periodic cell, on an ideal slab, and a missing molecule repeats in every cell. A real layer has a range of gaps, and boundaries and dirt, and can spread aside to make room. A co-reactant can also change it, as by hydrolysing a silane's remaining ligands. So these numbers don't say whether a real film grows. No barrier in a layer has been checked against a measurement. Forty cases on layers were searched again, from another seed and with twice the effort. In r²SCAN+rVV10, 76 bound states moved by 0.06 eV on average (5% of the binding), and three were lower by 0.2 to 0.9 eV. 126 reactions' tops moved by 0.15 eV (13% of their mean distance from the gas's level): 12 were lower by 0.2 to 1.3 eV, and 14 higher by 0.2 to 1.0. So the fastest rate at 250 °C moved over a hundredfold on 17 of 75 faces. Both searches share their potentials and their rules for sites, and can miss the same path. These are calculated steps on ideal slabs, and no forecast of whether or where a film grows, even where the methods agree. A rule that we built on such steps called 22 of 50 published cases of selective deposition rightly (44%), where always saying “no selectivity” gets 25."], "members": [{"member": "Hf(MeCp)₂Me(OMe) [methoxo(methyl)bis(methylcyclopentadienyl)hafnium]", "r²SCAN+rVV10": -1.19, "rev-vdW-DF2": -0.92, "optB88-vdW": -1.27}, {"member": "Hf(NEtMe)₄ [tetrakis(ethylmethylamido)hafnium]", "r²SCAN+rVV10": -1.21, "rev-vdW-DF2": -0.97, "optB88-vdW": -1.36}, {"member": "Hf(NMe₂)₄ [tetrakis(dimethylamido)hafnium]", "r²SCAN+rVV10": -1.16, "rev-vdW-DF2": -0.55, "optB88-vdW": -0.88}, {"member": "Hf(OtBu)₄ [tetrakis(tert-butoxo)hafnium]", "r²SCAN+rVV10": -1.27, "rev-vdW-DF2": -1.0, "optB88-vdW": -1.57}, {"member": "HfCl₄ [hafnium tetrachloride]", "r²SCAN+rVV10": -2.58, "rev-vdW-DF2": -2.11, "optB88-vdW": -2.09}, {"member": "HfCp(NMe₂)₃ [(cyclopentadienyl)tris(dimethylamido)hafnium]", "r²SCAN+rVV10": -0.96, "rev-vdW-DF2": -0.74, "optB88-vdW": -1.14}, {"member": "HfCp₂Me₂ [bis(cyclopentadienyl)dimethylhafnium]", "r²SCAN+rVV10": -1.02, "rev-vdW-DF2": -0.78, "optB88-vdW": -1.07}, {"member": "HfI₄ [hafnium tetraiodide]", "r²SCAN+rVV10": -2.57, "rev-vdW-DF2": -2.17, "optB88-vdW": -2.3}, {"member": "MoCl₅ [molybdenum pentachloride]", "r²SCAN+rVV10": -4.31, "rev-vdW-DF2": -3.63, "optB88-vdW": -3.72}, {"member": "MoO₂Cl₂ [dichlorodioxomolybdenum]", "r²SCAN+rVV10": -3.28, "rev-vdW-DF2": -2.73, "optB88-vdW": -2.78}, {"member": "Ru(EtCp)(dmpd) [(2,4-dimethylpentadienyl)(ethylcyclopentadienyl)ruthenium]", "r²SCAN+rVV10": -0.75, "rev-vdW-DF2": -0.61, "optB88-vdW": -0.97}, {"member": "Ru(EtCp)₂ [bis(ethylcyclopentadienyl)ruthenium]", "r²SCAN+rVV10": -0.95, "rev-vdW-DF2": -0.82, "optB88-vdW": -1.19}, {"member": "Ru(PhEt)(Et-chd) [(1-ethyl-1,4-cyclohexadiene)(ethylbenzene)ruthenium]", "r²SCAN+rVV10": -0.97, "rev-vdW-DF2": -0.77, "optB88-vdW": -1.1}, {"member": "Ru(chd)(CO)₃ [tricarbonyl(1,3-cyclohexadiene)ruthenium]", "note": "It binds more strongly beyond a barrier to its entry.", "r²SCAN+rVV10": -0.74, "rev-vdW-DF2": -0.49, "optB88-vdW": -0.88}, {"member": "Ru(dmbd)(CO)₃ [tricarbonyl(2,3-dimethylbutadiene)ruthenium]", "note": "It binds more strongly beyond a barrier to its entry.", "r²SCAN+rVV10": -1.21, "rev-vdW-DF2": -0.7, "optB88-vdW": -0.7}, {"member": "Ru(tmm)(CO)₃ [tricarbonyl(trimethylenemethane)ruthenium]", "r²SCAN+rVV10": -0.65, "rev-vdW-DF2": -0.35, "optB88-vdW": -0.63}, {"member": "RuCp₂ [bis(cyclopentadienyl)ruthenium]", "r²SCAN+rVV10": -0.89, "rev-vdW-DF2": -0.78, "optB88-vdW": -1.02}, {"member": "RuO₄ [ruthenium tetroxide]", "r²SCAN+rVV10": -4.34, "rev-vdW-DF2": -3.72, "optB88-vdW": -3.85}], "agreement": {"margin": 0.1, "all methods": {"on_each_member's_sign": {"agree": 18, "disagree": 0}, "on_each_pair's_order": {"agree": 111, "disagree": 13, "too_close_to_tell": 29}}, "rev-vdW-DF2 against r²SCAN+rVV10": {"on_each_member's_sign": {"agree": 18, "disagree": 0}, "on_each_pair's_order": {"agree": 115, "disagree": 6, "too_close_to_tell": 32}, "mean_difference": 0.345, "mean_absolute_difference_as_percent_of_the_mean_size": 20.7, "mean_absolute_difference_in_changes_between_members_as_percent_of_their_mean_size": 17.3}, "optB88-vdW against r²SCAN+rVV10": {"on_each_member's_sign": {"agree": 18, "disagree": 0}, "on_each_pair's_order": {"agree": 111, "disagree": 12, "too_close_to_tell": 30}, "mean_difference": 0.085, "mean_absolute_difference_as_percent_of_the_mean_size": 15.9, "mean_absolute_difference_in_changes_between_members_as_percent_of_their_mean_size": 29.1}}}, {"quantity": "the energy of the fastest reaction's top on the layer with one molecule missing, from the reactants, in eV", "methods_and_checks": ["Plane-wave PAW DFT on slabs in the DFT code. Learned potentials proposed the structures, r²SCAN+rVV10 converged them, and any other method is a single point on those. Energies have no zero-point terms. Each member has the fastest of its searched reactions, by transition-state theory at 250 °C and 10 Pa, so the sort can change along the series. A product can fall back until its by-product leaves, or until a further step uses it up, which is assumed to take a second. An H atom that splits off an arriving molecule on a metal is assumed not to return. The layer is one packing in a small periodic cell, on an ideal slab, and a missing molecule repeats in every cell. A real layer has a range of gaps, and boundaries and dirt, and can spread aside to make room. A co-reactant can also change it, as by hydrolysing a silane's remaining ligands. So these numbers don't say whether a real film grows. No barrier in a layer has been checked against a measurement. Forty cases on layers were searched again, from another seed and with twice the effort. In r²SCAN+rVV10, 76 bound states moved by 0.06 eV on average (5% of the binding), and three were lower by 0.2 to 0.9 eV. 126 reactions' tops moved by 0.15 eV (13% of their mean distance from the gas's level): 12 were lower by 0.2 to 1.3 eV, and 14 higher by 0.2 to 1.0. So the fastest rate at 250 °C moved over a hundredfold on 17 of 75 faces. Both searches share their potentials and their rules for sites, and can miss the same path. These are calculated steps on ideal slabs, and no forecast of whether or where a film grows, even where the methods agree. A rule that we built on such steps called 22 of 50 published cases of selective deposition rightly (44%), where always saying “no selectivity” gets 25."], "members": [{"member": "Hf(MeCp)₂Me(OMe) [methoxo(methyl)bis(methylcyclopentadienyl)hafnium]", "note": "[C₄H₇O]* + Hf(MeCp)₂Me(OMe) → Me* + [C₄H₇O]Hf(MeCp)₂(OMe)*, where the inhibitor's group is in square brackets.", "r²SCAN+rVV10": -0.32, "rev-vdW-DF2": -0.07, "optB88-vdW": -0.48}, {"member": "Hf(NEtMe)₄ [tetrakis(ethylmethylamido)hafnium]", "note": "Hf(NEtMe)₄ → C₁₂H₃₁HfN₄* + H*, by C–H scission. Somewhere on its path inhibitors have moved across the face, with no barrier calculated for that.", "r²SCAN+rVV10": -0.27, "rev-vdW-DF2": -0.01, "optB88-vdW": -0.54}, {"member": "Hf(NMe₂)₄ [tetrakis(dimethylamido)hafnium]", "note": "Hf(NMe₂)₄ → C₈H₂₃HfN₄* + H*, by C–H scission.", "r²SCAN+rVV10": -0.38, "rev-vdW-DF2": -0.14, "optB88-vdW": -0.4}, {"member": "Hf(OtBu)₄ [tetrakis(tert-butoxo)hafnium]", "note": "Hf(OtBu)₄ → C₁₆H₃₅HfO₄* + H*, by C–H scission.", "r²SCAN+rVV10": -0.28, "rev-vdW-DF2": 0.09, "optB88-vdW": -0.26}, {"member": "HfCl₄ [hafnium tetrachloride]", "note": "HfCl₄ → HfCl₃* + Cl*. Its top is a constrained structure, and no saddle. Somewhere on its path inhibitors have moved across the face, with no barrier calculated for that.", "r²SCAN+rVV10": -2.37, "rev-vdW-DF2": -1.93, "optB88-vdW": -1.93}, {"member": "HfCp(NMe₂)₃ [(cyclopentadienyl)tris(dimethylamido)hafnium]", "note": "HfCp(NMe₂)₃ → C₁₁H₂₂HfN₃* + H*, by C–H scission.", "r²SCAN+rVV10": -0.51, "rev-vdW-DF2": -0.24, "optB88-vdW": -0.48}, {"member": "HfCp₂Me₂ [bis(cyclopentadienyl)dimethylhafnium]", "note": "HfCp₂Me₂ → C₁₂H₁₅Hf* + H*, by C–H scission.", "r²SCAN+rVV10": -0.7, "rev-vdW-DF2": -0.41, "optB88-vdW": -0.55}, {"member": "HfI₄ [hafnium tetraiodide]", "note": "HfI₄ → HfI₃* + I*. Its top is a constrained structure, and no saddle. Somewhere on its path inhibitors have moved across the face, with no barrier calculated for that.", "r²SCAN+rVV10": -4.12, "rev-vdW-DF2": -3.55, "optB88-vdW": -3.48}, {"member": "MoCl₅ [molybdenum pentachloride]", "note": "MoCl₅ → MoCl₄* + Cl*. Its top is a constrained structure, and no saddle. Somewhere on its path inhibitors have moved across the face, with no barrier calculated for that.", "r²SCAN+rVV10": -4.19, "rev-vdW-DF2": -3.45, "optB88-vdW": -3.54}, {"member": "MoO₂Cl₂ [dichlorodioxomolybdenum]", "note": "MoO₂Cl₂ → MoO₂Cl* + Cl*. It's taken to have no barrier, which DFT didn't test. Somewhere on its path inhibitors have moved across the face, with no barrier calculated for that."}, {"member": "Ru(EtCp)(dmpd) [(2,4-dimethylpentadienyl)(ethylcyclopentadienyl)ruthenium]", "note": "Ru(EtCp)(dmpd) → C₁₄H₁₉Ru* + H*, by C–H scission.", "r²SCAN+rVV10": -0.17, "rev-vdW-DF2": 0.05, "optB88-vdW": -0.19}, {"member": "Ru(EtCp)₂ [bis(ethylcyclopentadienyl)ruthenium]", "note": "Ru(EtCp)₂ → C₁₄H₁₇Ru* + H*, by C–H scission. Somewhere on its path inhibitors have moved across the face, with no barrier calculated for that.", "r²SCAN+rVV10": -0.59, "rev-vdW-DF2": -0.26, "optB88-vdW": -0.39}, {"member": "Ru(PhEt)(Et-chd) [(1-ethyl-1,4-cyclohexadiene)(ethylbenzene)ruthenium]", "note": "[C₄H₇O]* + Ru(PhEt)(Et-chd) → [C₄H₇O]Ru(PhEt)* + Et-chd, where the inhibitor's group is in square brackets. Its top is a constrained structure, and no saddle.", "r²SCAN+rVV10": 0.69, "rev-vdW-DF2": 1.06, "optB88-vdW": 0.56}, {"member": "Ru(chd)(CO)₃ [tricarbonyl(1,3-cyclohexadiene)ruthenium]", "note": "Ru(chd)(CO)₃ → C₉H₇O₃Ru* + H*, by C–H scission. Somewhere on its path inhibitors have moved across the face, with no barrier calculated for that.", "r²SCAN+rVV10": -0.28, "rev-vdW-DF2": 0.09, "optB88-vdW": 0.0}, {"member": "Ru(dmbd)(CO)₃ [tricarbonyl(2,3-dimethylbutadiene)ruthenium]", "note": "Ru(dmbd)(CO)₃ → Ru(dmbd)(CO)₂* + CO*. Somewhere on its path inhibitors have moved across the face, with no barrier calculated for that.", "r²SCAN+rVV10": -3.02, "rev-vdW-DF2": -2.39, "optB88-vdW": -2.37}, {"member": "Ru(tmm)(CO)₃ [tricarbonyl(trimethylenemethane)ruthenium]", "note": "[C₄H₇O]* + Ru(tmm)(CO)₃ → [C₄H₇O]Ru(tmm)(CO)₂* + CO, where the inhibitor's group is in square brackets. Its top is a constrained structure, and no saddle.", "r²SCAN+rVV10": -0.85, "rev-vdW-DF2": -0.33, "optB88-vdW": -0.45}, {"member": "RuCp₂ [bis(cyclopentadienyl)ruthenium]", "note": "RuCp₂ → C₁₀H₉Ru* + H*, by C–H scission. Somewhere on its path inhibitors have moved across the face, with no barrier calculated for that.", "r²SCAN+rVV10": -0.67, "rev-vdW-DF2": -0.36, "optB88-vdW": -0.43}, {"member": "RuO₄ [ruthenium tetroxide]", "note": "RuO₄ → its products* (Ru–O parted). It's taken to have no barrier, which DFT didn't test."}], "agreement": {"margin": 0.1, "all methods": {"on_each_member's_sign": {"agree": 11, "disagree": 0, "too_close_to_tell": 5}, "on_each_pair's_order": {"agree": 83, "disagree": 4, "too_close_to_tell": 33}}, "rev-vdW-DF2 against r²SCAN+rVV10": {"on_each_member's_sign": {"agree": 11, "disagree": 0, "too_close_to_tell": 5}, "on_each_pair's_order": {"agree": 99, "disagree": 0, "too_close_to_tell": 21}, "mean_difference": 0.386, "mean_absolute_difference_as_percent_of_the_mean_size": 31.8, "mean_absolute_difference_in_changes_between_members_as_percent_of_their_mean_size": 11.4}, "optB88-vdW against r²SCAN+rVV10": {"on_each_member's_sign": {"agree": 15, "disagree": 0, "too_close_to_tell": 1}, "on_each_pair's_order": {"agree": 83, "disagree": 4, "too_close_to_tell": 33}, "mean_difference": 0.194, "mean_absolute_difference_as_percent_of_the_mean_size": 22.2, "mean_absolute_difference_in_changes_between_members_as_percent_of_their_mean_size": 23.2}}}]}